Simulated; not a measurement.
{"reaction": "IrCp(CO) + CH4 → IrH(CH3)Cp(CO)", "what": "Oxidative addition in the gas: the metal inserts into the C–H bond of CH4.", "abbreviations": {"Cp": "cyclopentadienyl, C5H5"}, "about": "One reaction of two uncharged molecules in the gas. The first is a precursor for atomic layer or chemical vapour deposition, a fragment of one or the product of its earlier exchanges, and the other a co-reactant, etchant, by-product or radical that it may meet. Such reactions run where doses overlap, and are only analogues of those on a surface. The reaction was listed by rule, so the same pair may react faster in another way, and its molecules may never have been made. Each is taken as a monomer, though some, such as BH3 and many of Al's, dimerise. Formulas show which atoms are joined, and no multiple bonds.", "method": {"program": "PySCF 2.15.1, in Gaussian basis sets with density fitting. Elements beyond Kr have scalar-relativistic core potentials, and lighter ones no relativity.", "search": "The learned potential OrbMol-v2 searched each molecule's shapes, conformers and spins. It sought the path from random guesses with the bonds half made, and by drawing the free molecules together, and followed each saddle down on both sides. Isomers of one complex are taken to interconvert freely.", "structures": "The lowest few forms of each molecule and the lowest path's saddles were relaxed in ωB97X-D3(BJ), in def2-TZVP with def2-SVP on C and H. So were that path's intermediates, and the reactants' complex and the deepest one where the potential binds them by over 34 kJ/mol, in one whole spin. That functional also gave the harmonic vibrations (by finite differences), the dipoles, the Mayer bond orders and the Hirshfeld charges, whose free atoms are spherical, spin-restricted Hartree–Fock ones.", "energies": "Single points on those structures in def2-TZVPD, with no counterpoise correction. ωB97M-V is the main method, and each molecule has the spin that is lowest in it. Open shells are unrestricted, and so is a singlet saddle, pair's complex or molecule with a partly filled d shell, where ωB97X-D3(BJ) finds that lower. Those states were tested for stability only in that functional, from which the others start. The d⁰ molecules of Cr, Ru and Os were tested too, unless a doubt says otherwise, but are taken as open shells only where all four functionals prefer that by 8 kJ/mol or more, since exact exchange favours it. Other singlet molecules are restricted and untested. r²SCAN has no exact exchange, and usually puts barriers too low. Spin–orbit coupling is left out, but for the levels of free O, OH and halogen atoms, which are from separate first-order PBE0 runs in our DFT code.", "CCSD(T)": "On restricted Hartree–Fock orbitals with a frozen core, in def2-TZVPP, plus MP2's change on going to def2-QZVPP. It isn't extrapolated to a complete basis. Transition metals' outer s and p shells, and the d shells of Ga to Br and In to I, are correlated in these valence bases with no counterpoise correction, which overbinds their saddles and complexes (by up to 26 kJ/mol, or 39%, in a few tests in MP2).", "thermal_terms": "Ideal gases at 1 bar, of rigid rotors with unscaled harmonic vibrations, each in one conformer. The entropy of modes under about 100 cm⁻¹ is damped by Grimme's formula. All the methods share these terms.", "rates": "Transition-state theory from the free reactants over each saddle, with Eckart's tunnelling. That is in series with their meeting, as hard spheres 5 Å across, and with the products' parting, by detailed balance with such a meeting (or for a single product, with its falling apart at kT/h). They're forward rates, in the limit of high pressure, with any complex in a steady state. An error of 10 kJ/mol changes one eightfold at 300 °C. The shared entropies' error can be tenfold too, and isn't in the spread."}, "known_errors": ["Against measurements on small molecules, ωB97M-V missed three of our five marks. Its reaction enthalpies are off by 7 kJ/mol on average (8%) in 27 cases with no transition metal, which passed, and by 20 (24%) in 14 with one, which missed. Its 16 rates of abstraction are off threefold on average, which passed. Its 12 other rates are off twentyfold, and their changes between like cases by 106%, which missed. The worst are its only two of transition metals: Ti(NMe2)4 with NH3 is ten million times too slow, for no known reason, and Fe(CO)4 with H2, which changes spin, 20,000 times too fast. Its 20 activation energies are off by 7 kJ/mol (42%), which missed. In that order CCSD(T), which lacks that Ti case, is off by 6%, 16%, elevenfold, eightfold and 21%. Four more cases have no calculated rate. Nearly all the rates are of silanes and germanes, and none is of Mo, W, Ru, Rh or Ir, nor of an exchange between centres, a silylation, an addition to an oxo or a transfer of O.", "In 47 random cases with a rate, most of them small, a separate search from other random starts gave one over ten times higher in 1 (2%), by 300,000 times, and over ten times lower in 2.", "DFT refines only the potential's lowest saddle for a stage, unless that fails. "], "molecules": {"IrCp(CO)": {"spin": "triplet", "other_spins_over_it_kJ_mol": {"singlet, as one determinant that mixes spins (⟨S²⟩ is 0.56 in ωB97M-V), so the pure spin's gap can be twice this": {"ωB97M-V": 9.7, "PW6B95-D3(BJ)": 6.1, "PBE0-D3(BJ)": 8.6, "r²SCAN-D4": 11.7}}, "charges_e": ["Ir +0.03"], "dipole_D": 2.92, "symmetry_number": 1}, "CH4": {"spin": "singlet", "reacting_bonds": ["C–H 1.10 Å, order 1.00"], "dipole_D": 0.0, "symmetry_number": 12}, "IrH(CH3)Cp(CO)": {"spin": "singlet", "reacting_bonds": ["Ir–C 2.10 Å, order 0.91", "Ir–H 1.58 Å, order 0.88"], "charges_e": ["Ir +0.14"], "dipole_D": 3.06, "symmetry_number": 1}}, "the_parted_bond_in_the_product": "C–H 2.41 Å, order 0.03", "reaction_enthalpy_at_298_K_kJ_mol": {"ωB97M-V": -158.9, "PW6B95-D3(BJ)": -148.2, "PBE0-D3(BJ)": -158.0, "r²SCAN-D4": -154.1, "CCSD(T)": -175.8, "range": "27.6 kJ/mol, 17% of their mean size", "signs": "agree"}, "of_which_zero_point_kJ_mol": 6.3, "reaction_entropy_at_298_K_J_mol_K": -154.3, "ωB97M-V_reaction_free_energy_at_1_bar_kJ_mol": {"100 °C": -101.2, "200 °C": -85.7, "300 °C": -70.5, "400 °C": -55.4}, "paths": [{"whole_spin": "singlet", "tries": 176, "path": "The lowest found. A lower one may exist.", "stages": [{"no_barrier": "On the potential the free reactants can fall together into an intermediate with both the old and the new bonds with no barrier. ωB97X-D3(BJ) single points at 23 places on that approach, from +12 to -73 kJ/mol over those molecules in their lowest spins, show none over 4 kJ/mol, though one between two of them wouldn't show, and that functional and basis tend to bind more than ωB97M-V does."}, {"no_saddle_in_DFT": "The potential has one between an intermediate with both the old and the new bonds and the product. DFT converged no saddle from it.", "electronic_energy_of_the_potentials_saddle_over_the_free_reactants_kJ_mol": {"ωB97M-V": -64.6, "PW6B95-D3(BJ)": -60.3, "PBE0-D3(BJ)": -66.3, "r²SCAN-D4": -56.4, "range": "9.9 kJ/mol, 16% of their mean size", "signs": "agree"}}]}, {"whole_spin": "triplet", "tries": 144, "path": "The lowest found. A lower one may exist.", "stages": [{"saddle_between": "the reactants' complex and the product, by descents on the potential, whose saddle is like this one", "imaginary_mode_cm-1": "912i", "enthalpy_over_the_free_reactants_at_298_K_kJ_mol": {"ωB97M-V": 141.9, "PW6B95-D3(BJ)": 144.0, "PBE0-D3(BJ)": 132.0, "r²SCAN-D4": 124.3, "range": "19.7 kJ/mol, 15% of their mean size", "signs": "agree"}, "of_which_zero_point_kJ_mol": -9.6, "entropy_at_298_K_J_mol_K": -120.1, "parting": ["C–H 1.58 Å, order 0.36"], "forming": ["Ir–C 2.22 Å, order 0.56", "Ir–H 1.60 Å, order 0.63"], "charge_on_the_first_reactants_atoms_e": 0.0, "spin_on_them": 1.79, "structure_Å": "Ir 0.00 0.00 0.00; C 0.81 -1.82 1.53; H 1.11 -1.64 2.56; C 1.69 -1.97 0.43; H 2.77 -1.84 0.45; C 0.89 -2.12 -0.74; H 1.26 -2.25 -1.76; C -0.48 -2.23 -0.34; H -1.32 -2.45 -1.00; C -0.53 -2.01 1.07; H -1.42 -2.04 1.69; C 1.35 1.29 -0.31; O 2.04 2.17 -0.57; C -2.15 0.52 -0.23; H -2.74 -0.41 -0.29; H -2.56 1.25 -0.93; H -2.22 0.95 0.79; H -0.89 0.64 -1.17"}]}], "rates": {"whole_spin": "singlet", "no_saddle": "The methods enter only by the reaction's free energy, so their agreement says nothing of the rate's error.", "°C": [100, 200, 300, 400], "log10_rate_constant_cm3_per_molecule_and_s": {"hard spheres": [-9.2, -9.2, -9.2, -9.1]}, "ωB97M-V_log10_chance_per_collision": [0.0, 0.0, 0.0, 0.0], "ωB97M-V_limited_at_300_°C_by": "the reactants' meeting, so this is only a ceiling, and the need to line up can make the real rate far lower"}, "doubts": ["A single product has to lose its energy in collisions, so at a reactor's low pressure the rate can be far lower, or the product may fall apart in another way.", "An open 5d shell has strong spin–orbit coupling, which is left out, and can move these energies by tens of kJ/mol.", "Some of these results are doubtful; see the notes after them."], "notes_on_the_results": {"doubts": ["A stage of the singlet path has no saddle in DFT, and its rate takes that stage to be no bottleneck.", "The rate is the singlet path's, which the reactants in their lowest spins can reach only by a change of spin. That crossing wasn't calculated, and can make it far slower.", "The triplet path, which the reactants enter with no crossing, gives a log10 rate constant of -25.2 at 300 °C in ωB97M-V, which is what would remain if they never crossed on the way in."]}, "run_times": ["search over shapes, conformers and spins, with the learned potential OrbMol-v2, 3 runs (5 to 18 atoms): 9 to 84 s each on 4 vCPUs (Intel Xeon).", "ωB97X-D3(BJ) relaxations and vibrations, and single points in four functionals, in PySCF, 2 runs (13 to 18 atoms): 1,161 to 1,896 s each on 8 vCPUs (AMD EPYC, Intel Xeon).", "ωB97X-D3(BJ) relaxations and vibrations, and single points in four functionals, in PySCF (5 atoms): 15 s on 4 vCPUs (AMD EPYC).", "search for a reaction's path, with the learned potential OrbMol-v2, 4 runs (18 atoms): 303 to 554 s each on 16 vCPUs (AMD EPYC, Intel Xeon).", "ωB97X-D3(BJ) single points along a path, in PySCF (18 atoms): 851 s on 8 vCPUs (Intel Xeon).", "ωB97X-D3(BJ) saddle search and vibrations, and single points in four functionals, in PySCF, 2 runs (18 atoms): 2,215 to 5,316 s each on 8 vCPUs (AMD EPYC, Intel Xeon).", "CCSD(T) in a triple-zeta basis, and MP2 in that and a quadruple-zeta one, in PySCF, 2 runs (13 to 18 atoms): 5,249 to 7,617 s each on 32 vCPUs (AMD EPYC).", "CCSD(T) in a triple-zeta basis, and MP2 in that and a quadruple-zeta one, in PySCF (5 atoms): 7 s on 4 vCPUs (AMD EPYC)."]}